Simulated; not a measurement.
{"title": "P dissolved in TiC, between its sites and at its vacancies", "series": ["Light impurities in TiC, at C vacancies", "Light impurities in TiC, at Ti vacancies", "Light impurities in TiC, between the sites", "P in conducting carbides, at vacancies", "P in conducting carbides, between the sites"], "method": "Plane-wave PAW DFT in VASP 6.6.1, in a neutral periodic cell of the ideal crystal, of fixed size, with no spin–orbit coupling. The supercells have no spin, though PBEsol tested the guest's main structures for a moment. The learned potentials PET-OMat-S 1.0 and PET-MAD-S 1.6 proposed structures and shaped the optimiser's steps, and give none of the values. r²SCAN relaxed them with quicker settings: a coarse 2×2×2 k-mesh, a smearing of 0.2 eV, a cutoff of 400 eV, and softer PAW datasets, some with fewer semicore shells. Those also gave the guest's force constants, by central differences with the host held still. Its final energies are single points at 500 eV, with the recommended or harder datasets, on a 5×5×5 mesh in the coarse mesh's density (Harris's energy), extrapolated from a smearing of 0.1 eV to none. For those each structure was given any symmetry that it had within 0.1 Å, and stretched to those datasets' lattice, which was relaxed at 800 eV. r²SCAN+rVV10, PBEsol and RPBE gave single points at those structures on the coarse mesh, stretched to each one's own lattice (for r²SCAN+rVV10 only to first order, by the pressure), and take r²SCAN's correction for the mesh and its force constants. Each relaxed its own gases and elements.", "search": "Each potential relaxed the guest from starts all over the crystal and within 2.8 Å of each vacancy, and shook the lowest forms. Forms with a neighbour of another element in the vacancy, and the guest at that neighbour's site, were also sought. r²SCAN screened the unlike low ones by single points, and relaxed the likeliest. A lower form can be missed, and the guest meets no other defect or guest. Twenty random cases were searched again, harder and from another seed but with the same potentials. They gave no lower interstitial, and one trap that was 0.04 eV lower. ", "definitions": "A solution energy is that of putting one guest atom in the crystal, in the lowest form found, and is positive where that costs energy. It's static unless it has the zero-point energies, of the guest and the gas alone. At a vacancy the guest may take the empty site or lie beside it, and the removed atom joins its own pure element (diamond; hexagonal close-packed Ti), so those energies are lower in a crystal that is poor in that element, and the sites are not for one equilibrium. A binding energy is that gained when an interstitial guest meets a vacancy that is already there. A solubility is the guests per host atom in equilibrium with 1 bar of each named gas, for an ideal gas and guests that don't meet. Above about −2 it only says how far the guest's activity must fall for the solution to be dilute, and any compound that the guest forms with the host would cap it. Values at a temperature count the guest's own harmonic vibrations and its equivalent places, but not the host's vibrations, expansion, melting or changes of phase, which can be worth a decade or two. A relaxation volume is the defect's swelling of the crystal at a fixed shape: the rise in the cell's pressure times its volume, over the bulk modulus for an even scaling of the perfect crystal. A free crystal's can differ much where the crystal is anisotropic or its atoms shift under pressure, and a small one even in sign. The strain energy is roughly what the even swelling would release, and hasn't been taken off.", "known_errors": "We found no sound measurement for this sort of guest and host, so these values are unchecked. In tests, a still finer mesh moved solution and binding energies by up to 0.07 eV (6%) in eight cases, harder datasets at 600 eV by up to 0.04 eV (1%) in six, and a self-consistent density moved five solution energies by up to 0.03 eV (1%). Seventeen metals' vacancies were within 3% of a second program's. The fine mesh's own correction can be 0.6 eV (20 to 60%), so the other methods, which borrow it, aren't wholly independent. The cell's size wasn't tested. Relaxation volumes come from the coarse mesh, and were up to 12% off for five interstitials, and probably about 20% for copper's vacancy, though one doubtful test gave 50%.", "doubts": ["Some of these results are doubtful; see the notes after them."], "host": {"name": "TiC", "structure": "rock salt", "space_group": "Fm-3m (225)", "r²SCAN lattice constants, Å": [4.333, 4.333, 4.333], "r²SCAN bulk modulus, under a uniform stretch with no relaxation, GPa": 262, "supercell": "128 sites, about 12 Å or more from their images", "formation energy, eV per atom": {"r²SCAN": -1.03, "r²SCAN+rVV10": -1.05, "PBEsol": -0.92, "RPBE": -0.87}, "r²SCAN mean Bader charges, e": {"Ti": 1.76, "C": -1.76}}, "forms": {"as an interstitial": {"solution energy, eV": {"from P₂ gas": {"static": {"r²SCAN": 3.24, "r²SCAN+rVV10": 3.12, "PBEsol": 2.65, "RPBE": 3.2}, "with zero-point energies": {"r²SCAN": 3.3, "r²SCAN+rVV10": 3.18, "PBEsol": 2.7, "RPBE": 3.26}}, "from PH₃, leaving H₂": {"static": {"r²SCAN": 4.22, "r²SCAN+rVV10": 4.1, "PBEsol": 3.72, "RPBE": 4.01}, "with zero-point energies": {"r²SCAN": 4.06, "r²SCAN+rVV10": 3.94, "PBEsol": 3.56, "RPBE": 3.86}}}, "agreement": "r²SCAN, r²SCAN+rVV10, PBEsol and RPBE put the static solution energy from P₂ gas from 2.65 to 3.24 eV, a spread of 18% of r²SCAN's value.", "log₁₀ of the solubility in this form": {"under P₂": {"100 °C": {"r²SCAN": -48.3, "r²SCAN+rVV10": -46.7, "PBEsol": -40.2, "RPBE": -47.8}, "400 °C": {"r²SCAN": -28.5, "r²SCAN+rVV10": -27.6, "PBEsol": -24.1, "RPBE": -28.3}, "800 °C": {"r²SCAN": -19.3, "r²SCAN+rVV10": -18.8, "PBEsol": -16.5, "RPBE": -19.2}}, "under PH₃ and H₂": {"100 °C": {"r²SCAN": -54.6, "r²SCAN+rVV10": -53.0, "PBEsol": -47.9, "RPBE": -52.0}, "400 °C": {"r²SCAN": -29.6, "r²SCAN+rVV10": -28.7, "PBEsol": -25.9, "RPBE": -28.2}, "800 °C": {"r²SCAN": -17.9, "r²SCAN+rVV10": -17.3, "PBEsol": -15.6, "RPBE": -17.0}}}, "r²SCAN's lowest form": {"form": "The guest is on a site of C, 0.1 Å from its centre. An atom of C (1.9 Å from the guest) lies off the sites, or shares one.", "guest's nearest atoms' distances, Å": {"C": [1.88], "Ti": [2.33, 2.33, 2.35, 2.35, 2.39, 2.4]}, "guest's Bader charge, e": -0.65, "guest's Bader volume, Å³": 14.6, "quanta of the guest's vibrations, meV": [51, 54, 58], "relaxation volume, Å³": 16.1, "strain energy of the fixed cell, eV": 0.16, "atoms around the guest (x y z from it, Å)": "C 0.92 0.92 1.36; Ti -2.33 -0.02 -0.10; Ti -0.02 -2.33 -0.10; Ti 0.01 2.34 -0.20; Ti 2.34 0.01 -0.20; Ti 0.00 0.00 -2.39; Ti -0.27 -0.27 2.37; C 0.10 2.00 2.02; C 2.00 0.10 2.02; C 2.17 -2.18 -0.11; C -2.18 2.17 -0.11; C -2.26 -0.04 2.10; C -0.04 -2.26 2.10; C -2.19 -2.19 -0.10; C -0.01 -2.18 -2.27; C -2.18 -0.01 -2.27; C 2.18 -0.01 -2.29; C -0.01 2.18 -2.29; C 2.25 2.25 -0.18"}}, "at the C vacancy": {"lone vacancy's formation energy, eV": {"r²SCAN": 0.85, "r²SCAN+rVV10": 0.93, "PBEsol": 0.69, "RPBE": 0.52}, "solution energy, with the making of the vacancy, eV": {"from P₂ gas": {"static": {"r²SCAN": 0.11, "r²SCAN+rVV10": -0.05, "PBEsol": -0.21, "RPBE": 0.35}, "with zero-point energies": {"r²SCAN": 0.17, "r²SCAN+rVV10": 0.01, "PBEsol": -0.15, "RPBE": 0.41}}, "from PH₃, leaving H₂": {"static": {"r²SCAN": 1.08, "r²SCAN+rVV10": 0.93, "PBEsol": 0.86, "RPBE": 1.16}, "with zero-point energies": {"r²SCAN": 0.92, "r²SCAN+rVV10": 0.77, "PBEsol": 0.71, "RPBE": 1.01}}}, "binding energy, eV": {"static": {"r²SCAN": 3.99, "r²SCAN+rVV10": 4.1, "PBEsol": 3.54, "RPBE": 3.38}, "with zero-point energies": {"r²SCAN": 3.99, "r²SCAN+rVV10": 4.1, "PBEsol": 3.54, "RPBE": 3.37}}, "agreement": "r²SCAN, r²SCAN+rVV10, PBEsol and RPBE put the static binding energy from 3.38 to 4.10 eV, a spread of 18% of r²SCAN's value.", "log₁₀ of the vacancies per host atom that would trap half of the guests": {"100 °C": {"r²SCAN": -52.7, "r²SCAN+rVV10": -54.3, "PBEsol": -46.7, "RPBE": -44.5}, "400 °C": {"r²SCAN": -28.7, "r²SCAN+rVV10": -29.6, "PBEsol": -25.4, "RPBE": -24.2}, "800 °C": {"r²SCAN": -17.6, "r²SCAN+rVV10": -18.1, "PBEsol": -15.5, "RPBE": -14.7}}, "in r²SCAN": {"form": "The guest is on a site of C, 0.0 Å from its centre.", "guest's nearest atoms' distances, Å": {"Ti": [2.3, 2.3, 2.3, 2.3, 2.3, 2.3]}, "guest's Bader charge, e": -1.26, "guest's Bader volume, Å³": 16.3, "quanta of the guest's vibrations, meV": [56, 56, 56], "relaxation volume, Å³": 9.2, "strain energy of the fixed cell, eV": 0.05, "atoms around the guest (x y z from it, Å)": "Ti -2.30 0.00 0.00; Ti 0.00 -2.30 0.00; Ti 0.00 0.00 2.30; Ti 0.00 0.00 -2.30; Ti 0.00 2.30 0.00; Ti 2.30 0.00 0.00; C 0.00 2.18 2.18; C 0.00 -2.18 -2.18; C 2.18 0.00 2.18; C 2.18 -2.18 0.00; C -2.18 0.00 -2.18; C -2.18 2.18 0.00; C 2.18 2.18 0.00; C 2.18 0.00 -2.18; C 0.00 2.18 -2.18; C -2.18 -2.18 0.00; C -2.18 0.00 2.18; C 0.00 -2.18 2.18"}}, "at the Ti vacancy": {"lone vacancy's formation energy, eV": {"r²SCAN": 6.5, "r²SCAN+rVV10": 6.71, "PBEsol": 5.8, "RPBE": 5.32}, "solution energy, with the making of the vacancy, eV": {"from P₂ gas": {"static": {"r²SCAN": 4.17, "r²SCAN+rVV10": 4.1, "PBEsol": 3.51, "RPBE": 3.9}, "with zero-point energies": {"r²SCAN": 4.24, "r²SCAN+rVV10": 4.16, "PBEsol": 3.57, "RPBE": 3.97}}, "from PH₃, leaving H₂": {"static": {"r²SCAN": 5.15, "r²SCAN+rVV10": 5.07, "PBEsol": 4.58, "RPBE": 4.71}, "with zero-point energies": {"r²SCAN": 5.0, "r²SCAN+rVV10": 4.92, "PBEsol": 4.44, "RPBE": 4.57}}}, "binding energy, eV": {"static": {"r²SCAN": 5.57, "r²SCAN+rVV10": 5.73, "PBEsol": 4.94, "RPBE": 4.62}, "with zero-point energies": {"r²SCAN": 5.56, "r²SCAN+rVV10": 5.72, "PBEsol": 4.93, "RPBE": 4.61}}, "agreement": "r²SCAN, r²SCAN+rVV10, PBEsol and RPBE put the static binding energy from 4.62 to 5.73 eV, a spread of 20% of r²SCAN's value.", "log₁₀ of the vacancies per host atom that would trap half of the guests": {"100 °C": {"r²SCAN": -74.5, "r²SCAN+rVV10": -76.8, "PBEsol": -66.0, "RPBE": -61.8}, "400 °C": {"r²SCAN": -41.0, "r²SCAN+rVV10": -42.3, "PBEsol": -36.3, "RPBE": -34.0}, "800 °C": {"r²SCAN": -25.5, "r²SCAN+rVV10": -26.3, "PBEsol": -22.5, "RPBE": -21.1}}, "the lone vacancy, in r²SCAN": "Its lowest form found isn't the plain one. Sites with no atom of their own within 0.7 Å: Ti (0.0 Å from the emptied site), C (2.2 Å from the emptied site), C (2.2 Å from the emptied site). An atom of C (0.8 Å from the emptied site) lies off the sites, or shares one. An atom of C (0.8 Å from the emptied site) lies off the sites, or shares one.", "in r²SCAN": {"form": "The guest is on a site of Ti, 0.68 Å from its centre. Site with no atom of its own within 0.7 Å: C (2.6 Å from the guest). An atom of C (1.8 Å from the guest) lies off the sites, or shares one.", "guest's nearest atoms' distances, Å": {"C": [1.76, 1.77, 1.77, 1.79]}, "guest's Bader charge, e": 2.46, "guest's Bader volume, Å³": 5.8, "quanta of the guest's vibrations, meV": [56, 59, 69], "relaxation volume, Å³": 2.7, "strain energy of the fixed cell, eV": 0.0, "atoms around the guest (x y z from it, Å)": "C -1.08 0.87 1.08; C 1.69 0.38 0.38; C -0.38 0.38 -1.69; C -0.37 -1.71 0.37; C -0.49 0.44 2.46; C -2.46 0.44 0.49; Ti 1.83 0.39 -1.83; Ti -0.40 -1.84 -1.82; Ti 1.82 -1.84 0.40; C 1.79 -1.81 -1.79; Ti 1.78 0.39 2.58; Ti -2.58 0.39 -1.78; Ti -2.58 -1.81 0.40; Ti -0.40 -1.81 2.58; Ti 1.90 2.56 0.39; Ti -0.39 2.56 -1.90"}}}, "notes_on_the_results": {"doubts": ["In the lowest interstitial at least one of the host's atoms has left its own site, which may take a high barrier. The values assume that such an atom stays near, though it may go off altogether and leave the guest with a vacancy. By the quicker settings, the guest in the undisturbed crystal lies about 0.7 eV higher, and would have a higher solution energy, a stronger binding to vacancies and perhaps a lower barrier, by up to that much."]}, "run_times": ["a perfect crystal, relaxed in r²SCAN in VASP, 4 runs (2 atoms): 58 to 251 s each on 32 vCPUs (AMD EPYC).", "a perfect crystal, relaxed in PBEsol in VASP, 3 runs (2 atoms): 49 to 151 s each on 32 vCPUs (AMD EPYC, Intel Xeon).", "a perfect crystal, relaxed in RPBE in VASP, 3 runs (2 atoms): 35 to 138 s each on 32 vCPUs (AMD EPYC, Intel Xeon).", "a perfect crystal, relaxed in r²SCAN+rVV10 in VASP, 3 runs (2 atoms): 68 to 262 s each on 32 vCPUs (AMD EPYC, Intel Xeon).", "a reference gas, relaxed in r²SCAN in VASP, with its vibrations, 3 runs (2 to 4 atoms): 186 to 377 s each on 16 vCPUs (AMD EPYC).", "a reference gas, relaxed in PBEsol in VASP, with its vibrations, 3 runs (2 to 4 atoms): 65 to 195 s each on 16 vCPUs (AMD EPYC, Intel Xeon).", "a reference gas, relaxed in RPBE in VASP, with its vibrations, 3 runs (2 to 4 atoms): 90 to 153 s each on 16 vCPUs (AMD EPYC).", "a reference gas, relaxed in r²SCAN+rVV10 in VASP, with its vibrations, 3 runs (2 to 4 atoms): 446 to 859 s each on 16 vCPUs (AMD EPYC).", "single points in r²SCAN and r²SCAN+rVV10 in VASP, with Bader charges by critic2, and r²SCAN's levels on the fine mesh, 7 runs (127 to 129 atoms): 2,174 to 7,783 s each on 32 vCPUs (AMD EPYC, Intel Xeon).", "a PBEsol single point in VASP, on the coarse mesh, 7 runs (127 to 129 atoms): 646 to 1,112 s each on 16 vCPUs (AMD EPYC, Intel Xeon).", "a RPBE single point in VASP, on the coarse mesh, 7 runs (127 to 129 atoms): 756 to 1,119 s each on 16 vCPUs (AMD EPYC, Intel Xeon).", "a search for forms and paths with the learned potential PET-OMat-S 1.0, which only proposes structures (129 atoms): 653 s on 8 vCPUs (Intel Xeon).", "a search for forms and paths with the learned potential PET-MAD-S 1.6, which only proposes structures (129 atoms): 2,638 s on 8 vCPUs (AMD EPYC).", "the choice of the next runs, with any further paths from the learned potential PET-OMat-S 1.0, 7 runs: 3 to 19 s each on 4 vCPUs (AMD EPYC, Intel Xeon).", "a r²SCAN single point in VASP, to screen a proposed structure, 52 runs (127 to 129 atoms): 460 to 2,216 s each on 16 vCPUs (AMD EPYC, Intel Xeon).", "a r²SCAN relaxation in VASP, with the guest's force constants, 4 runs (128 to 129 atoms): 1,704 to 2,620 s each on 32 vCPUs (AMD EPYC).", "a r²SCAN search for a saddle in VASP, with the guest's force constants and a descent to its ends (129 atoms): 5,225 s on 32 vCPUs (AMD EPYC).", "PBEsol single points in VASP, with and without spin, 4 runs (128 to 129 atoms): 1,646 to 1,861 s each on 16 vCPUs (AMD EPYC, Intel Xeon).", "a search for single sites' forms with the learned potential PET-MAD-S 1.6, which only proposes structures, 2 runs (127 atoms): 496 to 520 s each on 4 vCPUs (AMD EPYC).", "a search for single sites' forms with the learned potential PET-OMat-S 1.0, which only proposes structures, 2 runs (127 atoms): 304 to 370 s each on 4 vCPUs (AMD EPYC).", "a r²SCAN relaxation in VASP, 2 runs (127 atoms): 1,000 to 1,546 s each on 32 vCPUs (AMD EPYC, Intel Xeon).", "a search for the guest's forms at a vacancy with the learned potential PET-OMat-S 1.0, which only proposes structures, 4 runs (128 atoms): 85 to 207 s each on 8 vCPUs (AMD EPYC, Intel Xeon).", "a search for the guest's forms at a vacancy with the learned potential PET-MAD-S 1.6, which only proposes structures, 2 runs (128 atoms): 142 to 265 s each on 8 vCPUs (AMD EPYC)."]}